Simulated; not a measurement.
{"subject": "Diffusion of S in place of Si, with one Si vacancy, along the coincidence interface of Si-terminated CoSi2(111) with β-Si3N4(0001)", "series": ["Vacancies, alone or with a guest, diffusing along the coincidence interface of Si-terminated CoSi2(111) with β-Si3N4(0001), in which the moving element changes", "Diffusion of S in place of Si, with one Si vacancy, along interfaces of CoSi2 (fluorite), in which the liner or cap changes"], "method": "Plane-wave PAW r²SCAN, at a cutoff of 510 eV, with no spin–orbit coupling, zero-point energy, tunnelling or entropy. The periodic cell has 116 sites and one defect, 7.5 Å from its images. Its size is fixed, as are the atoms at its second interface, 15.3 Å away through the CoSi2 and 12.0 Å on the other side. The perfect crystal's cell has 96 sites, and meshes that are about as dense. A learned potential proposed the defect's forms and the hops between them, some of several atoms at once, from 4.5 Å into the CoSi2, where heights are negative, to 1.0 Å beyond the interface. Any Si site of the Si3N4 in that zone counted as the wire's do. The guest wasn't tried on the other sites of the Si3N4 or inside that, where it may lie lower. An optimiser of ours then relaxed on r²SCAN's forces the forms that might be lowest, and the forms and saddles of the lowest routes, aiming at 0.03 eV/Å, on 6 k-points and with a Gaussian smearing of 0.25 eV. Those runs had no spin. It passed by those of the host's hops that the potential, corrected by the case's DFT results, put about 0.3 eV or more under their route's top. Hops in which atoms pass from site to site in a ring round the cell, or that take an antisite about half its width from the rest of the defect, were left out. Each relaxed hop was traced from end to end, in steps that move no atom by more than about 1 Å, so a short one may have no points but its ends and its top. No frequencies were calculated. Each energy is a single point on 42 k-points, with a search for lower electronic states, extrapolated from a smearing of 0.15 eV. There the program solves a few k-points and interpolates to the rest, and the search's trials take a coarser mesh. The other methods are such single points on r²SCAN's deciding structures, on 42 k-points, scaled to their own volume of CoSi2: PBEsol (480 eV, lengths × 0.9993) and RPBE (480 eV, lengths × 1.0144). Lengths, charges and moments are r²SCAN's. A route is a chain of hops that carries S on without end, at least partly along the named direction, and its migration barrier is its highest point over that defect's lowest form. A guest and its vacancy or extra atom travel together, within about half the cell's width, so routes on which they part are left out. Of the host's atoms only Si was sent from site to site, so forms and routes with antisites weren't sought, though any that turned up count. They could raise or lower the barrier. Each migration barrier counts from the lowest state in its own cell, so where the interface binds the mover it can have a higher one than the crystal and still carry more.", "known_errors": "In random cases without a gap, a second search, twice as hard and on another potential, changed the easiest direction's value by 0.03 eV on average (2% of the mean value), and by over 0.1 eV in 4 of 32, and the other direction's by 0.02 eV on average (1% of the mean value), and by over 0.1 eV in 3 of 32. In tests, mostly of metals' grain boundaries, a new search in a cell of about twice the area changed the easiest direction's value by 0.15 eV on average (8% of the mean value), and by over 0.1 eV in 7 of 12, and the other direction's by 0.13 eV on average (6% of the mean value), and by over 0.1 eV in 3 of 11. One ordered boundary or interface at 0 K isn't a real one, which is more disordered and has many routes. ", "lab_check": "This sort missed its lab check, of activation energies along wires' interfaces. Differences between liners or caps were off by 0.39 eV, or 128% of their measured size. Real liners and caps are often amorphous, and ours are crystals.", "clean_interface": {"method": "r²SCAN", "surface_cells_of_wire_and_partner": [4, 1], "angle_between_their_shortest_lattice_vectors_deg": 0.0, "wire_strain_percent": 0, "partner_principal_strains_percent": [-1.2, -1.2], "wire_thickness_A": 15.3, "partner_thickness_A": 11.9, "wire_atoms_in_a_full_layer": 12, "wire_atoms_added_at_the_interface": 0, "wires_outer_layers": [{"atoms": 12, "spacing_from_the_partners_first_layer_A": 2.38}], "pairs_across_the_interface": {"Co-N": {"shortest_A": 2.93}, "Co-Si": {"shortest_A": 2.3, "within_2.84_A": {"pairs_per_nm2": 6.1, "mean_A": 2.3}}, "Si-N": {"shortest_A": 1.77, "within_2.18_A": {"pairs_per_nm2": 8.2, "mean_A": 1.8}}, "Si-Si": {"shortest_A": 2.6, "within_2.66_A": {"pairs_per_nm2": 6.1, "mean_A": 2.6}}}, "a_layer_of_the_wire": "It has 3 planes, over which its values are means. The outermost plane is 1.64 Å from the partner's first layer.", "work_of_parting_one_layer_within_the_wire_J_m2": 3.13, "found_by": "learned potentials' searches over translations and the number of the wire's formula units, with the lowest forms relaxed in r²SCAN. The orientation and termination were chosen, and the interface was kept sharp."}, "doubts": ["Some of these results are doubtful; see the notes after them."], "in_the_perfect_crystal": [{"defect": "S in place of Si, with one Si vacancy", "searched": {"PET-MAD": {"starts": 97, "forms": 7, "paths": 15}, "r²SCAN": {"forms": 2, "paths": 2}}, "forms": [{"form": "A", "S": {"neighbours_A": {"Co": [2.19, 2.19, 2.21, 2.21], "Si": [2.73, 2.73, 2.73, 2.73, 2.81]}, "next_atom_beyond_those_A": 3.69, "Voronoi_volume_A3": 13.9, "from_the_nearest_Si_site_A": 0.05, "Bader_charge_e": -0.68}, "emptiest_Si_site_before_it_was_emptied": {"neighbours_A": {"Co": [2.3, 2.3, 2.3, 2.3], "Si": [2.66, 2.66, 2.66, 2.66, 2.66, 2.66]}, "next_atom_beyond_those_A": 3.76, "Voronoi_volume_A3": 13.5}, "nearest_atom_to_that_site_now_A": 2.16, "S_to_that_A": 2.61, "over_the_lowest_form_eV": {"r²SCAN": 0.0}}], "main_hops": [{"hop": 1, "between_forms": ["A", "one that isn't listed"], "atoms_that_move_A": [["Si", 2.75]], "Si_at_the_top": {"neighbours_A": {"Co": [2.13, 2.15]}, "next_atom_beyond_those_A": 2.55, "Voronoi_volume_A3": 15.5, "Bader_charge_e": 0.75}, "top_over_the_lowest_form_eV": {"r²SCAN": 2.04}}, {"hop": 2, "between_forms": ["A", "A"], "atoms_that_move_A": [["S", 2.56]], "S_at_the_top": {"neighbours_A": {"Co": [2.11, 2.11]}, "next_atom_beyond_those_A": 2.46, "Voronoi_volume_A3": 15.0, "Bader_charge_e": -0.64}, "top_over_its_two_ends_eV": {"r²SCAN": [2.08, 2.08]}, "top_over_the_lowest_form_eV": {"r²SCAN": 2.08}}], "lowest_route_in_any_direction": {"hops_in_a_repeat": 6, "repeat_A": 3.76, "highest_hop": 2, "migration_barrier_eV": {"r²SCAN": 2.08, "PBEsol": 1.86, "RPBE": 1.73}}}], "at_the_interface": [{"defect": "S in place of Si, with one Si vacancy", "searched": {"PET-MAD": {"starts": 433, "forms": 197, "paths": 585}, "r²SCAN": {"forms": 17, "paths": 13, "further_tops_looked_at": 5}}, "forms": [{"form": "A", "S": {"height_A": -2.14, "neighbours_A": {"Co": [2.19, 2.2, 2.21, 2.24], "Si": [2.47, 2.52]}, "next_atom_beyond_those_A": 2.92, "Voronoi_volume_A3": 13.9, "from_the_nearest_Si_site_A": 0.36, "Bader_charge_e": -0.77}, "emptiest_Si_site_before_it_was_emptied": {"height_A": -1.09, "neighbours_A": {"N": [1.86], "Co": [2.24, 2.24, 2.24], "Si": [2.51, 2.51, 2.51, 2.6, 2.6, 2.6]}, "next_atom_beyond_those_A": 3.46, "Voronoi_volume_A3": 11.5}, "nearest_atom_to_that_site_now_A": 1.87, "S_to_that_A": 2.18, "over_the_lowest_form_eV": {"r²SCAN": 0.0}}, {"form": "B", "S": {"height_A": -2.29, "neighbours_A": {"Co": [2.1, 2.21, 2.22], "Si": [2.35]}, "next_atom_beyond_those_A": 2.63, "Voronoi_volume_A3": 14.6, "from_the_nearest_Si_site_A": 0.61, "Bader_charge_e": -0.86}, "emptiest_Si_site_before_it_was_emptied": {"height_A": -3.93, "neighbours_A": {"Co": [2.26, 2.28, 2.28, 2.28], "Si": [2.62, 2.62, 2.62, 2.7, 2.7, 2.7]}, "next_atom_beyond_those_A": 3.69, "Voronoi_volume_A3": 13.3}, "nearest_atom_to_that_site_now_A": 2.08, "S_to_that_A": 2.28, "over_the_lowest_form_eV": {"r²SCAN": 0.42}}, {"form": "C", "S": {"height_A": -3.77, "neighbours_A": {"Co": [2.22, 2.23, 2.24, 2.25]}, "next_atom_beyond_those_A": 2.66, "Voronoi_volume_A3": 14.0, "from_the_nearest_Si_site_A": 0.12, "Bader_charge_e": -0.7}, "emptiest_Si_site_before_it_was_emptied": {"height_A": -2.34, "neighbours_A": {"Co": [2.26, 2.27, 2.28, 2.42], "Si": [2.45, 2.51, 2.55, 2.7, 2.73]}, "next_atom_beyond_those_A": 2.97, "Voronoi_volume_A3": 13.2}, "nearest_atom_to_that_site_now_A": 2.19, "S_to_that_A": 2.61, "over_the_lowest_form_eV": {"r²SCAN": 0.55}}, {"form": "D", "S": {"height_A": -2.25, "neighbours_A": {"Co": [2.14, 2.17, 2.2], "Si": [2.36, 2.49]}, "next_atom_beyond_those_A": 2.72, "Voronoi_volume_A3": 13.9, "from_the_nearest_Si_site_A": 0.54, "Bader_charge_e": -0.9}, "emptiest_Si_site_before_it_was_emptied": {"height_A": -3.83, "neighbours_A": {"Co": [2.29, 2.31, 2.31, 2.35], "Si": [2.55, 2.61, 2.67, 2.68, 2.72, 2.73]}, "next_atom_beyond_those_A": 3.51, "Voronoi_volume_A3": 13.5}, "nearest_atom_to_that_site_now_A": 2.22, "S_to_that_A": 2.89, "over_the_lowest_form_eV": {"r²SCAN": 0.84}}], "main_hops": [{"hop": 1, "between_forms": ["C", "D"], "atoms_that_move_A": [["S", 2.78]], "S_at_the_top": {"height_A": -3.01, "neighbours_A": {"Co": [2.05, 2.06, 2.11]}, "next_atom_beyond_those_A": 2.72, "Voronoi_volume_A3": 15.1, "Bader_charge_e": -0.56}, "top_over_its_two_ends_eV": {"r²SCAN": [1.54, 1.24]}, "top_over_the_lowest_form_eV": {"r²SCAN": 2.08}}, {"hop": 2, "between_forms": ["B", "D"], "atoms_that_move_A": [["Si", 2.64], ["Si", 2.58]], "Si_at_the_top": {"height_A": -3.96, "neighbours_A": {"Co": [2.26, 2.27, 2.32, 2.35], "Si": [2.53, 2.55, 2.66, 2.71], "S": [2.55]}, "next_atom_beyond_those_A": 3.34, "Voronoi_volume_A3": 13.5, "Bader_charge_e": 0.65}, "top_over_its_two_ends_eV": {"r²SCAN": [1.75, 1.32]}, "top_over_the_lowest_form_eV": {"r²SCAN": 2.17}}], "lowest_route_along_[-101]": {"hops_in_a_repeat": 17, "repeat_A": {"[-101]": 3.76, "[1-21]": 6.51}, "highest_hop": 2, "migration_barrier_eV": {"r²SCAN": 2.17, "PBEsol": 1.98, "RPBE": 1.72}}, "lowest_route_along_[1-21]": {"hops_in_a_repeat": 17, "repeat_A": {"[-101]": 3.76, "[1-21]": 6.51}, "highest_hop": 2, "migration_barrier_eV": {"r²SCAN": 2.17, "PBEsol": 1.98, "RPBE": 1.72}}}], "result": {"in the perfect crystal": {"migration_barrier_eV": {"r²SCAN": 2.08, "PBEsol": 1.86, "RPBE": 1.73}}, "along [-101]": {"migration_barrier_eV": {"r²SCAN": 2.17, "PBEsol": 1.98, "RPBE": 1.72}}, "along [1-21]": {"migration_barrier_eV": {"r²SCAN": 2.17, "PBEsol": 1.98, "RPBE": 1.72}}, "segregation_energy_eV_negative_if_bound": {"r²SCAN": -0.64, "PBEsol": -0.65, "RPBE": -0.53}, "easiest_top_over_the_lowest_state_in_the_perfect_crystal_eV": {"r²SCAN": 1.53, "PBEsol": 1.33, "RPBE": 1.19}, "easiest_direction_less_the_perfect_crystal_eV": {"r²SCAN": 0.08, "PBEsol": 0.12, "RPBE": -0.01}, "agreement": "In r²SCAN and PBEsol the migration barrier is higher along the interface. In RPBE the difference is within 0.05 eV of zero. They span 0.13 eV, or 108% of the largest.", "with_the_segregation_energy_counted": {"about": "That difference plus the segregation energy is the change in the activation energy of the flux that this defect carries, while it's dilute and in equilibrium with the perfect crystal. A strongly bound one soon fills its sites, and then gains less. Another defect may carry more.", "easiest_direction_less_the_perfect_crystal_eV": {"r²SCAN": -0.56, "PBEsol": -0.53, "RPBE": -0.54}, "agreement": "The methods agree on the sign. In r²SCAN, PBEsol and RPBE that flux has a lower activation energy along the interface. They span 0.03 eV, or 5% of the largest."}, "log10_rates": {"about": "The common logarithm of (kT/h) exp(−E/kT), per second, with that migration barrier as E. The prefactor is assumed, and entropies and correlation are left out, so it may be off by a few powers of ten. It's for a defect that is already there.", "at_100_C": {"easiest direction": {"r²SCAN": -16.4, "PBEsol": -13.9, "RPBE": -10.3, "spread": 6.1}, "perfect crystal": {"r²SCAN": -15.2, "PBEsol": -12.2, "RPBE": -10.5, "spread": 4.7}}, "at_400_C": {"easiest direction": {"r²SCAN": -3.1, "PBEsol": -1.7, "RPBE": 0.3, "spread": 3.4}, "perfect crystal": {"r²SCAN": -2.4, "PBEsol": -0.8, "RPBE": 0.2, "spread": 2.6}}}}, "structures": {"of": "S in place of Si, with one Si vacancy, at the interface, relaxed in r²SCAN", "cell_A": [[7.5171, 0.0, 0.0], [-3.7586, 6.51, 0.0], [3.7586, -2.17, 27.2728]], "interface_at_z_A": 13.64, "symbols": "Co Co Co Co N N N N N N N N Si Si Si Si Si Si Si Si Si Si Si Si Si Si Co Co Co Co Co Co Co Co Co Co Co Co Co Co Co Co N N N N N N N N N N N N N N N N N N N N N N N N Si Si Si Si Si Si Si Si Si Si Si Si Si Si Si Si Si Si Si Si Si Si Si Si Si Si Si Si Si Si Si Si Si Si Si Si Si Si Si Si Si Si Si Si Si Si Si Si S", "lowest_form_A": [[-0.0, 4.34, 27.21], [9.51, 0.84, 27.04], [7.25, -2.15, 27.04], [5.78, 1.31, 27.04], [-0.0, 4.34, 23.22], [6.12, 1.93, 23.26], [2.78, 4.34, 23.26], [2.37, 0.25, 23.26], [3.76, 2.17, 24.77], [8.94, -1.88, 24.66], [8.43, 2.18, 24.66], [5.17, -0.29, 24.66], [5.54, -0.91, 26.28], [3.76, 2.17, 26.64], [9.3, -1.26, 26.28], [7.71, 2.17, 26.28], [0.17, 2.18, 0.62], [-1.96, 5.28, 0.62], [3.76, 2.17, 0.52], [1.78, 5.57, 0.62], [7.67, 2.65, 23.22], [5.14, -1.19, 23.22], [9.73, -1.46, 23.22], [3.59, 3.98, 24.78], [2.27, 1.12, 24.78], [5.4, 1.41, 24.78], [-1.92, 5.37, 2.88], [0.02, 2.17, 2.87], [1.82, 5.45, 2.9], [3.74, 2.17, 2.88], [-0.07, 4.31, 6.0], [1.83, 1.07, 5.94], [3.74, 4.32, 6.0], [5.6, 1.09, 5.99], [1.83, 3.26, 9.01], [3.66, -0.03, 8.99], [5.6, 3.19, 9.3], [7.44, -0.02, 9.08], [4.04, 2.27, 11.82], [5.57, -0.85, 12.1], [0.33, 2.08, 12.16], [5.5, 5.2, 12.1], [0.01, 4.35, 14.42], [6.12, 1.91, 14.52], [2.82, 4.32, 14.51], [2.41, 0.31, 14.48], [3.78, 2.19, 15.95], [5.17, 4.62, 15.89], [0.99, 2.18, 15.9], [5.16, -0.24, 15.9], [0.01, 4.34, 17.39], [6.16, 1.93, 17.4], [2.79, 4.37, 17.4], [2.37, 0.24, 17.39], [3.77, 2.18, 18.87], [5.14, 4.59, 18.84], [1.0, 2.16, 18.84], [5.16, -0.21, 18.84], [0.0, 4.34, 20.31], [6.15, 1.94, 20.33], [2.77, 4.36, 20.33], [2.37, 0.23, 20.32], [3.76, 2.17, 21.81], [5.13, 4.59, 21.77], [0.98, 2.15, 21.78], [5.16, -0.23, 21.77], [3.69, 0.01, 2.12], [1.9, 3.29, 2.11], [7.49, -0.01, 2.21], [5.63, 3.2, 2.11], [1.87, 1.06, 3.66], [-0.03, 4.33, 3.68], [5.62, 1.11, 3.68], [3.7, 4.33, 3.69], [1.83, 5.41, 5.21], [3.72, 2.16, 5.19], [-1.92, 5.4, 5.18], [-0.04, 2.16, 5.18], [3.72, -0.01, 6.7], [1.84, 3.24, 6.71], [7.47, -0.01, 6.74], [5.59, 3.23, 6.82], [3.74, 4.32, 8.29], [5.58, 1.05, 8.28], [-0.08, 4.3, 8.29], [1.8, 1.07, 8.21], [1.79, 5.42, 9.79], [3.61, 2.1, 9.64], [-1.95, 5.46, 9.76], [0.07, 2.11, 9.81], [7.55, -0.01, 11.44], [1.98, 3.35, 11.33], [3.64, -0.04, 11.28], [3.55, 4.34, 12.93], [5.81, 1.18, 12.97], [2.1, 0.97, 12.87], [0.18, 2.62, 14.39], [5.19, -1.16, 14.39], [5.96, 5.1, 14.38], [3.62, 3.88, 15.95], [2.39, 1.2, 15.94], [5.32, 1.46, 15.96], [0.2, 2.64, 17.37], [5.15, -1.15, 17.37], [5.96, 5.04, 17.37], [3.57, 3.88, 18.86], [2.39, 1.15, 18.86], [5.34, 1.5, 18.86], [7.72, 2.64, 20.3], [5.14, -1.14, 20.3], [9.71, -1.49, 20.3], [3.57, 3.87, 21.79], [2.38, 1.16, 21.79], [5.33, 1.48, 21.79], [6.02, 3.14, 11.5]], "top_of_the_easiest_route_A": [[-0.0, 4.34, 27.21], [9.51, 0.84, 27.04], [7.25, -2.15, 27.04], [5.78, 1.31, 27.04], [-0.0, 4.34, 23.22], [6.12, 1.93, 23.26], [2.78, 4.34, 23.26], [2.37, 0.25, 23.26], [3.76, 2.17, 24.77], [8.94, -1.88, 24.66], [8.43, 2.18, 24.66], [5.17, -0.29, 24.66], [5.54, -0.91, 26.28], [3.76, 2.17, 26.64], [9.3, -1.26, 26.28], [7.71, 2.17, 26.28], [0.17, 2.18, 0.62], [-1.96, 5.28, 0.62], [3.76, 2.17, 0.52], [1.78, 5.57, 0.62], [7.67, 2.65, 23.22], [5.14, -1.19, 23.22], [9.73, -1.46, 23.22], [3.59, 3.98, 24.78], [2.27, 1.12, 24.78], [5.4, 1.41, 24.78], [-1.95, 5.38, 2.88], [-0.0, 2.18, 2.86], [1.82, 5.46, 2.9], [3.72, 2.21, 2.89], [-0.08, 4.31, 5.94], [1.79, 1.14, 5.87], [3.76, 4.41, 6.18], [5.52, 1.08, 5.93], [2.02, 3.46, 8.93], [3.38, -0.17, 8.91], [5.72, 2.91, 9.19], [7.35, 0.17, 9.0], [3.38, 2.1, 11.93], [5.52, -0.7, 12.14], [0.7, 2.1, 12.2], [5.49, 5.0, 12.21], [0.08, 4.31, 14.43], [6.18, 1.93, 14.46], [2.84, 4.36, 14.55], [2.42, 0.16, 14.6], [3.8, 2.15, 15.91], [5.19, 4.51, 15.94], [1.04, 2.13, 15.93], [5.2, -0.22, 15.9], [0.05, 4.33, 17.36], [6.18, 1.93, 17.38], [2.8, 4.35, 17.4], [2.4, 0.2, 17.43], [3.78, 2.16, 18.86], [5.15, 4.56, 18.86], [1.01, 2.14, 18.85], [5.19, -0.22, 18.84], [0.02, 4.34, 20.3], [6.16, 1.93, 20.32], [2.78, 4.35, 20.33], [2.38, 0.22, 20.34], [3.76, 2.17, 21.8], [5.14, 4.58, 21.78], [0.98, 2.15, 21.78], [5.17, -0.23, 21.77], [3.68, 0.03, 2.11], [1.88, 3.3, 2.11], [7.47, 0.0, 2.2], [5.61, 3.21, 2.1], [1.85, 1.08, 3.61], [-0.05, 4.34, 3.64], [5.6, 1.12, 3.64], [3.69, 4.36, 3.75], [1.82, 5.42, 5.2], [3.69, 2.23, 5.2], [-1.95, 5.44, 5.18], [-0.1, 2.17, 5.14], [3.62, -0.02, 6.62], [1.82, 3.28, 6.65], [7.44, 0.1, 6.68], [5.6, 3.2, 6.8], [3.6, 2.02, 9.67], [5.37, 0.96, 8.17], [-0.05, 4.21, 8.26], [1.76, 1.21, 8.14], [1.72, 5.6, 9.8], [-2.54, 4.99, 8.73], [0.27, 2.23, 9.9], [7.62, -0.04, 11.33], [2.0, 3.6, 11.18], [3.47, -0.15, 11.2], [3.47, 4.43, 12.92], [6.14, 1.35, 12.79], [0.07, 4.29, 12.54], [1.99, 0.59, 12.98], [0.3, 2.52, 14.4], [5.26, -1.09, 14.39], [5.93, 4.97, 14.44], [3.62, 3.84, 15.96], [2.43, 1.14, 15.98], [5.36, 1.48, 15.9], [0.23, 2.62, 17.38], [5.17, -1.15, 17.37], [5.98, 5.0, 17.4], [3.58, 3.86, 18.87], [2.41, 1.13, 18.88], [5.36, 1.49, 18.84], [7.73, 2.63, 20.31], [5.15, -1.15, 20.3], [9.72, -1.5, 20.32], [3.57, 3.87, 21.8], [2.38, 1.16, 21.8], [5.33, 1.48, 21.79], [5.26, 2.98, 11.36]]}, "notes_on_the_results": {"doubts": ["This cell is only 7.5 Å wide, so its energies depend on the coverage. "]}, "run_times": ["search for forms and paths on the learned potential PET-MAD (115 atoms): 6,318 s on 16 vCPUs (AMD EPYC).", "r²SCAN relaxations of forms, paths and saddles in the DFT code, 9 runs (115 atoms): 10 to 158 s each on one H100.", "force constants on the learned potential PET-MAD, from which DFT's optimiser starts, 6 runs (115 atoms): 60 to 235 s each on 8 vCPUs (AMD EPYC, Intel Xeon).", "search for forms and paths on the learned potential PET-MAD, 10 runs (95 to 115 atoms): 4 to 1,011 s each on 8 vCPUs (AMD EPYC, Intel Xeon).", "r²SCAN single point, with a search for lower electronic states, in the DFT code, 11 runs (95 to 116 atoms): 340 to 1,389 s each on 8 vCPUs (AMD EPYC, AMD EPYC 9755, Intel Xeon).", "PBEsol stresses of the perfect crystal, for its lattice, in the DFT code (3 atoms): 6 s on 16 vCPUs (AMD EPYC).", "PBEsol single point, with a search for lower electronic states, in the DFT code, 7 runs (95 to 116 atoms): 219 to 516 s each on 8 vCPUs (AMD EPYC, AMD EPYC 9755).", "RPBE stresses of the perfect crystal, for its lattice, in the DFT code (3 atoms): 6 s on 16 vCPUs (AMD EPYC).", "RPBE single point, with a search for lower electronic states, in the DFT code, 7 runs (95 to 116 atoms): 174 to 593 s each on 8 vCPUs (AMD EPYC, AMD EPYC 9755).", "r²SCAN relaxations of forms, paths and saddles in the DFT code, 4 runs (95 atoms): 262 to 724 s each on 8 vCPUs (AMD EPYC, Intel Xeon)."]}